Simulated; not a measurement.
{"title": "Diffusion of Pt through tetragonal Mo₂N, as an interstitial", "series": ["Guests in tetragonal Mo₂N, between the sites", "Pt in conducting nitrides, between the sites"], "method": "Plane-wave PAW DFT in our DFT code, in a neutral periodic cell of the ideal crystal, of fixed size, at 0 K, with no zero-point energy or spin–orbit coupling. The learned potential PET-OMat-S 1.0 proposed starting structures, and gives none of the values. r²SCAN relaxed them with quicker settings: a 2×2×2 k-mesh, a smearing of 0.2 eV, coarser grids, larger cores for a host's late metals, and plane waves that fade out around 390 eV. r²SCAN's energies are single points at those structures, on a 6×6×6 mesh (interpolated from a coarser one) with that cutoff at 570 eV and a search for lower electronic and magnetic states, and are extrapolated from a smearing of 0.1 eV to none. PBEsol, RPBE and optB86b-vdW gave single points on the coarse mesh, with spin only where r²SCAN has moments and with those structures stretched to each one's own lattice, and take r²SCAN's correction for the mesh.", "search": "The potential found 23 forms and tried 122 paths between them. r²SCAN then made 26 relaxations, screened the saddles that could matter by single points, and made 18 climbing-image elastic bands, from bent starts. No saddle's vibrations were calculated. The search lets the guest push out a host atom that stays near, but adds no other defect to the ideal crystal. This is diffusion through the perfect lattice, while in a real film grain boundaries are often much faster.", "definitions": "The migration barrier is the highest saddle of the lowest path found on which the guest can travel without end, over the defect's lowest form. The highest saddle over the guest's own element is the solution energy plus the barrier. The guest comes from face-centred cubic Pt. A relaxation volume is by how much the defect would swell the crystal at a fixed shape (which the bulk modulus also assumes), and directions are on the conventional cell's three axes.", "known_errors": "Interstitials' barriers in compounds haven't been checked against measurements. In tests, a final mesh 1.6 times as dense moved 9 barriers by 0.01 eV on average (0.4% of their size, and 0.03 eV at most), and 21 vacancies' formation energies by 0.03 eV on average (1.4% of their size, and 0.13 eV at most). Cells of twice the size moved 14 barriers by 0.09 eV on average (3.0% of their size, and 0.39 eV at most), and 12 vacancies' formation energies by 0.07 eV on average (2.3% of their size, and 0.29 eV at most). VASP in our DFT code's place moved 7 barriers by 0.01 eV on average (0.3% of their size, and 0.02 eV at most), and 4 vacancies' formation energies by 0.01 eV on average (0.3% of their size, and 0.02 eV at most). The search can miss a lower path or form. Of 53 routes that a test searched again, twice as hard and with other potentials, 4 ended with a saddle or a resting form over 0.1 eV lower, and 2 with one that much higher, by up to 23% of the barrier. ", "doubts": ["Some of these results are doubtful; see the notes after them."], "host": {"name": "tetragonal Mo₂N", "structure": "β-Mo₂N type, which is rock salt with ordered vacancies on half the nitrogen sites", "space_group": "I4_1/amd (141)", "r²SCAN lattice constants, Å": [4.254, 4.254, 7.929], "r²SCAN bulk modulus, GPa": 318, "supercell": "96 sites, at least 11.63 Å from their images", "formation energy, eV per atom": {"r²SCAN": -0.32, "PBEsol": -0.41, "RPBE": -0.14, "optB86b-vdW": -0.39}, "r²SCAN mean Bader charges, e": {"Mo": 0.79, "N": -1.57}}, "values": {"migration barrier, eV": {"r²SCAN": 2.25, "PBEsol": 2.45, "RPBE": 2.06, "optB86b-vdW": 2.38}, "solution energy, eV": {"r²SCAN": 4.21, "PBEsol": 4.4, "RPBE": 3.97, "optB86b-vdW": 4.16}, "highest saddle over the guest's own element, eV": {"r²SCAN": 6.46, "PBEsol": 6.85, "RPBE": 6.03, "optB86b-vdW": 6.54}, "directions": "That barrier is for travel in all three dimensions.", "agreement": "r²SCAN, PBEsol, RPBE and optB86b-vdW put the migration barrier from 2.06 to 2.45 eV, a spread of 17% of r²SCAN's value."}, "rates": {"about": "Each is log₁₀ of a rate in s⁻¹, as ν exp(−E/kT) with that functional's energy. ν is 2.7 THz, the frequency in a sine-shaped well of the limiting hop's r²SCAN height, length and mass. That leaves out the entropy and the number of equivalent hops, which can add two or more decades, and an error of 0.1 eV is 0.75 decades at 400 °C.", "one interstitial's passages over the highest saddle": {"100 °C": {"r²SCAN": -17.9, "PBEsol": -20.7, "RPBE": -15.4, "optB86b-vdW": -19.7}, "400 °C": {"r²SCAN": -4.4, "PBEsol": -5.9, "RPBE": -3.0, "optB86b-vdW": -5.4}, "800 °C": {"r²SCAN": 1.9, "PBEsol": 0.9, "RPBE": 2.8, "optB86b-vdW": 1.2}}}, "the lowest form, in r²SCAN": {"form": "The guest lies off the sites, 1.88 Å from the nearest.", "guest's nearest atoms' distances, Å": {"Mo": [2.37, 2.37, 2.41, 2.42, 2.53, 2.54], "N": [2.83, 2.9, 2.9, 2.98, 2.98, 3.0, 3.0]}, "guest's Bader charge, e": -0.97, "guest's Bader volume, Å³": 16.8, "guest's moment, μB": 0.0, "relaxation volume, Å³": 21.9, "atoms around the guest (x y z from it, Å)": "Mo 0.16 -0.37 -2.33; Mo 0.37 -0.16 2.33; Mo -2.41 -0.12 -0.03; Mo 0.13 2.41 0.03; Mo 0.12 -2.53 -0.10; Mo 2.53 -0.11 0.10; N -2.00 2.00 0.00; N 0.14 1.97 2.13; N -1.96 -0.14 -2.13; N -2.01 -2.21 0.07; N 2.21 2.01 -0.07; N 0.13 -2.22 2.02; N 2.22 -0.13 -2.02; N 2.22 -2.22 -0.01"}, "the highest saddle, in r²SCAN": {"on a hop in which": "the guest moves 2.44 Å", "guest's nearest atoms' distances, Å": {"Mo": [2.26, 2.37, 2.43, 2.48], "N": [2.37]}, "guest's Bader charge, e": -0.99, "guest's Bader volume, Å³": 18.0, "guest's moment, μB": 0.0, "relaxation volume, Å³": 26.0, "atoms around the guest (x y z from it, Å)": "Mo -1.16 -1.34 1.40; N 1.54 1.34 -1.19; Mo -0.72 1.71 -1.48; Mo 1.86 -0.96 -1.24; Mo 1.69 1.49 1.02; Mo -0.56 1.33 2.73; Mo -2.63 1.36 0.98; Mo -0.60 -0.80 -2.96; Mo 1.47 -0.77 2.71; Mo -2.84 -0.77 -1.22; N -3.02 -0.81 0.84; N -2.73 1.38 -1.13; N -0.55 -0.74 3.17; Mo -0.61 -3.01 -1.24; N -0.59 -3.17 0.86; N 1.53 -2.96 -0.98; Mo 1.51 -2.93 1.11"}, "path": {"about": "Energies here are r²SCAN's with the quicker settings, over form A, which is the lowest with the final ones. These hops can be repeated without end, and each round advances the guest by 4.98 Å along [1 1 1] on average.", "forms": {"A": {"energy, eV": 0.0, "form": "The guest lies off the sites, 1.88 Å from the nearest."}, "B": {"energy, eV": 1.2, "form": "The guest lies off the sites, 1.77 Å from the nearest. Empty or shared sites: Mo (1.8 Å from the guest), N (2.7 Å from the guest). An atom of Mo (2.4 Å from the guest) lies off the sites, 1.94 Å from an atom of N. An atom of N (2.7 Å from the guest) lies off the sites, 1.89 Å from an atom of Mo."}, "C": {"energy, eV": 0.41, "form": "The guest lies off the sites, 1.81 Å from the nearest. Empty or shared site: N (2.7 Å from the guest). An atom of N (3.0 Å from the guest) lies off the sites, 2.06 Å from an atom of Mo."}, "D": {"energy, eV": 1.05, "form": "The guest is on a site of N, 0.48 Å from its centre. An atom of N (3.1 Å from the guest) lies off the sites, 2.07 Å from an atom of Mo."}}, "hops": [{"from": "A", "to": "B", "in which": "an atom of N moves 1.34 Å", "top, eV": 1.42}, {"from": "B", "to": "C", "in which": "an atom of N moves 1.89 Å", "top, eV": 2.19}, {"from": "C", "to": "D", "in which": "the guest moves 2.44 Å", "top, eV": 2.19}, {"from": "D", "to": "D", "in which": "the guest moves 0.95 Å", "top, eV": 1.41}, {"from": "D", "to": "C", "in which": "the guest moves 2.44 Å", "top, eV": 2.19}, {"from": "C", "to": "B", "in which": "an atom of N moves 1.89 Å", "top, eV": 2.19}, {"from": "B", "to": "A", "in which": "an atom of N moves 1.34 Å", "top, eV": 1.42}]}, "notes_on_the_results": {"doubts": ["With the quicker settings the perfect supercell distorts by itself, and gains 0.18 eV. Its defects may distort it differently, so their energies are uncertain by about that much.", "In r²SCAN this ideal crystal would gain by forming vacancies at any chemical potentials, so a real one probably differs from it, and nothing is given for an equilibrium.", "With the quicker settings r²SCAN also found a structure 0.48 eV under the lowest interstitial, in which the defect has come apart or disordered the host. It isn't counted."]}, "run_times": ["r²SCAN relaxation of the perfect supercell, in our DFT code (96 atoms): 57 s on 16 vCPUs (AMD EPYC).", "r²SCAN single points at the full cutoff, on the fine mesh with a search for lower electronic states, and on the coarse mesh, in our DFT code, 5 runs (96 to 97 atoms): 886 to 3,875 s each on 16 vCPUs (AMD EPYC, Intel Xeon).", "single points in PBEsol, RPBE, optB86b-vdW, in our DFT code, 2 runs (96 to 97 atoms): 563 to 3,373 s each on 8 vCPUs (Intel Xeon).", "relaxations of a reference crystal or molecule in each functional, in our DFT code, 8 runs (1 to 6 atoms): 7 to 141 s each on 8 vCPUs (AMD EPYC, Intel Xeon).", "a search for forms and paths with the learned potential PET-OMat-S 1.0, which only proposes structures, 2 runs (97 atoms): 872 to 1,058 s each on 8 vCPUs (AMD EPYC, Intel Xeon).", "a stretch of the search for the lowest path, which is many r²SCAN relaxations and elastic bands, in our DFT code, 4 runs (97 atoms): 1,482 to 2,841 s each on 16 vCPUs (AMD EPYC, Intel Xeon)."]}